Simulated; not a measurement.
{"material": "P31c Si₃N₄(10-10) on I4/mmm Ca₄Sb₂O(001)", "family": "junctions of semiconductors and insulators", "design": {"substrate": "Ca4Sb2O", "film": "Si3N4 P31c", "fit": 1}, "method": "One abrupt interface between two stoichiometric slabs in vacuum, at 0 K, with the film strained to the substrate. Indices are on the axes of each space group's standard setting. Each crystal was relaxed beforehand in r²SCAN+rVV10 in VASP. The learned potential PET-MAD ranked its faces and endings, and with D3 chose the arrangement, and but for magnetic metals and some other magnets set the film's thinning and inner displacements and each slab's far face, which DFT holds as they are. r²SCAN+rVV10 in our DFT code (PAW, 480 eV, dipole correction) relaxed up to 6 Å on each side of the interface, and the same atoms of each slab alone, for up to three pairs of endings. The values are those of the pair with the highest work of separation less the cost of its two cuts, which is the potential's less what the bare slabs gain in DFT. Band edges are those of the unstrained bulk crystals in HSE06, plus any spin–orbit shift from r²SCAN in VASP, lined up by the atoms' potentials in each slab's middle, and followed to the interface along any field there.", "check_against_measurements": {"summary": "The valence offsets were compared with published measurements on 103 pairs, whatever face was measured, and the conduction offsets on 40, many of them derived from measured gaps. They were 0.91 and 0.93 eV off (root mean square). Half of the valence offsets were within 0.38 eV, but 19 missed by over 1 eV, and the worst by 3.9 eV. Sorted afterwards, those with a face that is said to be made neutral by a partly filled plane, or with a warning of a field, did no better than predicting no change, and those with a gap of over 6 eV were about 1.2 eV off. The work and the dipole are unchecked. About a fifth of the library was added after this comparison: most of its magnets, ordered alloys and semimetals, every crystal of over 24 atoms, and those with Pr, Nd or a noble gas.", "properties": {"valence offset": {"bar": "missed, with a mean error in a change of 0.92 eV, against a bar of 0.35 and 1.76 for predicting no change", "least_change_taken_as_resolved": "0.95 eV"}, "conduction offset": {"bar": "missed, with a mean error in a change of 0.70 eV, against a bar of 0.35 and 1.42 for predicting no change", "least_change_taken_as_resolved": "0.95 eV"}}}, "known_limit": "Our DFT code often warns that a k-mesh, which is shifted off Γ, lacks the crystal's symmetry. For 107 bulk crystals with that warning, the HSE06 gaps were within 0.1 eV of VASP's. Its effect on the slabs is untested.", "warnings": ["Only those faces of Si₃N₄ that have small cells were tried, so it may have one of lower energy.", "Nothing tests how far the two crystals would react in time, or whether this interface could be grown. Other faces, endings or oxygen contents can give very different values."], "caution": "Some of these results are doubtful; see the notes after them.", "substrate": {"formula": "Ca4Sb2O", "space_group": "I4/mmm", "lattice_lengths_A": [4.679, 4.679, 16.253], "face": "(001)", "cells_in_the_ending": 1, "outer_planes_before_relaxing": "Ca, Sb at 0.4 Å, Ca₂O at 2.7 Å", "on_the_relaxed_bare_face": "each element's outermost atom lies at a depth of 0.0 Å for Ca, 0.2 Å for Sb and 2.5 Å for O", "hse06_gap_eV": 1.36, "r2scan_rvv10_gap_without_spin_orbit_coupling_eV": 1.24, "spin_orbit_coupling_included": true, "bare_ionisation_energy_eV": 4.03, "bare_electron_affinity_eV": 2.66}, "film": {"formula": "Si3N4", "space_group": "P31c", "lattice_lengths_A": [7.744, 7.744, 5.614], "face": "(10-10)", "cells_in_the_ending": 1, "outer_planes_before_relaxing": "Si, SiN at 0.7 Å, N₄ at 1.2 Å, Si at 1.7 Å (the cut goes through a plane of Si₂, and leaves it partly filled, with Si)", "on_the_relaxed_bare_face": "each element's outermost atom lies at a depth of 0.0 Å for Si and 0.1 Å for N", "note": "The lattice lengths are the unstrained crystal's, and the bare levels the strained film's.", "hse06_gap_eV": 6.14, "r2scan_rvv10_gap_without_spin_orbit_coupling_eV": 5.31, "spin_orbit_coupling_included": false, "bare_ionisation_energy_eV": 6.67, "bare_electron_affinity_eV": 0.53}, "fit": "3 cells of Si₃N₄(10-10) on 6 of Ca₄Sb₂O(001), with [1-213] along [010], in 131.4 Å² and 378 atoms; the film is strained by +3.2% and −2.4% in the plane and −0.3% along its normal", "values": {"valence_offset_eV": -2.36, "conduction_offset_eV": 2.42, "work_of_separation_J_per_m2": 1.76, "shortest_distance_across_A": 2.27, "interface_dipole_eV": 0.29, "alignment": "straddling (type I), with the lower conduction edge in Ca₄Sb₂O and the higher valence edge in Ca₄Sb₂O"}, "standard_errors": {}, "definitions": {"valence_offset_eV": "The film's valence edge less the substrate's.", "conduction_offset_eV": "The film's conduction edge less the substrate's.", "work_of_separation_J_per_m2": "The energy to part the interface into two relaxed slabs, with the film still strained.", "shortest_distance_across_A": "The shortest distance between an atom of the substrate and one of the film.", "interface_dipole_eV": "How far joining raises the film's levels against the substrate's, from where a common vacuum level puts them."}, "search": ["the learned potential PET-MAD, with D3's dispersion, relaxed 32 placings of 2 pairs of endings, and has a work of separation of 1.91 J/m² for this one", "Ca₄Sb₂O ends, before relaxing and in one cell of its face, in Ca, Sb at 0.4 Å, Ca₂O at 2.7 Å", "Si₃N₄ ends, before relaxing and in one cell of its face, in Si, SiN at 0.7 Å, N₄ at 1.2 Å, Si at 1.7 Å (the cut goes through a plane of Si₂, and leaves it partly filled, with Si)"], "other_endings": ["in the same DFT with Si₃N₄ ending in N₂, Si₂N at 0.5 Å, Si at 1.1 Å, Si at 1.7 Å (the cut goes through a plane of N₄, and leaves it partly filled, with N₂), which ranks 0.89 J/m² behind: valence offset −2.40 eV, conduction offset +2.38 eV, dipole +2.05 eV and work of separation 1.18 J/m², with a bare ionisation energy of 8.47 eV for Si₃N₄ and N–Ca nearest across (its joined cell's furthest atom, of N, moved 1.56 Å; less sure, for a rearranged joined cell and the start of a reaction or of mixing)"], "bonding": "shortest distance across 2.27 Å (N–Ca, the film's atom first); contacts within 1.17 times their covalent radii and 0.7 Å of both atoms' shortest: N–Ca 9.1 per nm² at 2.27–2.89 Å, Si–Sb 3.8 per nm² at 2.49–2.67 Å, Si–Ca 3.8 per nm² at 2.99–3.33 Å", "structure": {"cell_A": [[9.358, 0.0, 0.0], [0.0, 14.037, 0.0], [0.0, 0.0, 56.0]], "symbols": "Ca Sb Ca Ca O Sb Ca Ca Sb Ca Ca O Sb Ca Ca Sb Ca Ca O Sb Ca Ca Sb Ca Ca O Sb Ca Ca Sb Ca Ca O Sb Ca Ca Sb Ca Ca O Sb Ca Ca Sb Ca Ca O Sb Ca Ca Sb Ca Ca O Sb Ca Ca Sb Ca Ca O Sb Ca Ca Sb Ca Ca O Sb Ca Ca Sb Ca Ca O Sb Ca Ca Sb Ca Ca O Sb Ca Ca Sb Ca Ca O Sb Ca Ca Sb Ca Ca O Sb Ca Ca Sb Ca Ca O Sb Ca Ca Sb Ca Ca O Sb Ca Ca Sb Ca Ca O Sb Ca Ca Sb Ca Ca O Sb Ca Si Si N N N N N Si Si Si Si N N N N N N Si Si Si Si N N N N N Si Si Si Si N N N N N Si Si Si Si N N N N N N Si Si Si Si N N N N N Si Si Si Si N N N N N Si Si Si Si N N N N N N Si Si Si Si N N N N N Si Si Si Si N N N N N Si Si Si Si N N N N N N Si Si Si Si N N N N N Si Si Si Si N N N N N Si Si Si Si N N N N N N Si Si Si Si N N N N N Si Si Si Si N N N N N Si Si Si Si N N N N N N Si Si Si Si N N N N N Si Si Si Si N N N N N Si Si Si Si N N N N N N Si Si Si Si N N N N N Si Si Si Si N N N N N Si Si Si Si N N N N N N Si Si Si Si N N N N N Si Si Si Si N N N N N Si Si Si Si N N N N N N Si Si Si Si N N N N N Si Si", "substrate_atoms": 126, "positions_from_the_learned_potential_A": [[0.0, 14.04, 6.79], [2.34, 2.34, 7.03], [2.34, 4.68, 9.31], [4.68, 2.34, 9.32], [4.68, 4.68, 9.26], [2.34, 2.34, 11.58], [4.68, 4.68, 12.0], [2.34, 2.34, 14.76], [4.68, 4.68, 15.18], [4.68, 2.34, 17.44], [2.34, 4.68, 17.44], [2.34, 2.34, 17.44], [4.68, 4.68, 19.71], [2.34, 2.34, 20.13], [0.0, 0.0, 22.88], [2.34, 2.34, 23.31], [2.33, 0.01, 25.59], [9.35, 2.28, 25.5], [0.04, 14.01, 25.22], [2.12, 2.46, 27.9], [5.39, 5.02, 29.37], [0.0, 4.68, 6.79], [2.34, 7.02, 7.03], [2.34, 9.35, 9.31], [4.68, 7.02, 9.32], [4.68, 9.36, 9.26], [2.34, 7.02, 11.58], [4.68, 9.36, 12.0], [2.34, 7.02, 14.76], [4.68, 9.36, 15.18], [4.68, 7.02, 17.44], [2.34, 9.36, 17.44], [2.34, 7.02, 17.44], [4.68, 9.36, 19.71], [2.34, 7.02, 20.13], [0.0, 4.68, 22.88], [2.34, 7.02, 23.31], [2.34, 4.64, 25.51], [9.34, 7.06, 25.51], [9.31, 4.65, 25.55], [2.3, 6.82, 27.73], [4.83, 9.13, 28.1], [0.0, 9.36, 6.79], [2.34, 11.7, 7.03], [2.34, 14.03, 9.31], [4.68, 11.7, 9.32], [4.68, 14.04, 9.26], [2.34, 11.7, 11.58], [4.68, 14.04, 12.0], [2.34, 11.7, 14.76], [4.68, 14.04, 15.18], [4.68, 11.7, 17.44], [2.34, 14.04, 17.44], [2.34, 11.7, 17.44], [4.68, 14.04, 19.71], [2.34, 11.7, 20.13], [0.0, 9.36, 22.88], [2.34, 11.7, 23.31], [2.32, 9.36, 25.6], [0.03, 11.72, 25.52], [0.04, 9.4, 25.25], [2.64, 11.64, 28.02], [4.59, 0.41, 28.79], [4.68, 14.04, 6.79], [7.02, 2.34, 7.03], [7.02, 4.68, 9.31], [0.0, 2.34, 9.32], [9.36, 4.68, 9.26], [7.02, 2.34, 11.58], [9.36, 4.68, 12.0], [7.02, 2.34, 14.76], [9.36, 4.68, 15.18], [9.36, 2.34, 17.44], [7.02, 4.68, 17.44], [7.02, 2.34, 17.44], [9.36, 4.68, 19.71], [7.02, 2.34, 20.13], [4.68, 0.0, 22.88], [7.02, 2.34, 23.31], [7.04, 14.03, 25.5], [4.63, 2.37, 25.52], [4.65, 0.05, 25.33], [6.94, 2.29, 27.65], [9.15, 4.69, 28.0], [4.68, 4.68, 6.79], [7.02, 7.02, 7.03], [7.02, 9.35, 9.31], [0.0, 7.02, 9.32], [9.36, 9.36, 9.26], [7.02, 7.02, 11.58], [9.36, 9.36, 12.0], [7.02, 7.02, 14.76], [9.36, 9.36, 15.18], [9.36, 7.02, 17.44], [7.02, 9.36, 17.44], [7.02, 7.02, 17.44], [9.36, 9.36, 19.71], [7.02, 7.02, 20.13], [4.68, 4.68, 22.88], [7.02, 7.02, 23.31], [6.96, 4.71, 25.47], [4.72, 6.94, 25.54], [4.66, 4.66, 25.21], [7.11, 7.04, 27.72], [9.17, 9.95, 29.5], [4.68, 9.36, 6.79], [7.02, 11.7, 7.03], [7.02, 14.03, 9.31], [0.0, 11.7, 9.32], [9.36, 14.04, 9.26], [7.02, 11.7, 11.58], [9.36, 14.04, 12.0], [7.02, 11.7, 14.76], [9.36, 14.04, 15.18], [9.36, 11.7, 17.44], [7.02, 14.04, 17.44], [7.02, 11.7, 17.44], [9.36, 14.04, 19.71], [7.02, 11.7, 20.13], [4.68, 9.36, 22.88], [7.02, 11.7, 23.31], [7.1, 9.35, 25.57], [4.71, 11.75, 25.58], [4.7, 9.32, 25.73], [7.13, 11.83, 27.74], [1.15, 13.93, 30.44], [3.05, 8.98, 49.21], [2.72, 5.63, 48.62], [1.08, 5.52, 49.12], [3.04, 7.39, 48.77], [3.6, 4.34, 48.96], [4.9, 0.65, 48.76], [6.03, 3.38, 48.37], [6.14, 1.76, 48.15], [6.97, 4.58, 47.62], [3.03, 7.5, 46.95], [4.58, 4.1, 47.65], [5.64, 5.42, 46.95], [2.8, 5.84, 46.81], [6.43, 1.4, 46.49], [8.0, 3.83, 46.46], [1.39, 3.45, 46.47], [4.14, 2.95, 46.36], [5.7, 6.91, 46.04], [1.52, 5.11, 45.96], [5.38, 2.21, 45.41], [7.74, 4.0, 44.79], [4.67, 1.0, 44.39], [6.21, 3.33, 44.41], [5.36, 6.83, 44.31], [1.52, 4.99, 44.23], [2.63, 7.66, 43.94], [4.29, 8.04, 43.67], [6.62, 6.26, 43.27], [1.94, 6.26, 43.12], [5.85, 3.36, 42.73], [4.19, 2.98, 42.46], [6.19, 4.99, 42.17], [6.92, 2.16, 42.09], [1.56, 3.33, 41.98], [3.1, 5.68, 41.95], [3.1, 3.99, 41.56], [3.84, 6.92, 40.97], [6.19, 5.12, 40.43], [1.04, 6.96, 40.4], [2.56, 7.76, 40.15], [6.08, 3.46, 39.89], [3.34, 3.78, 39.85], [4.9, 6.12, 39.86], [4.52, 1.12, 39.83], [1.0, 5.42, 39.57], [2.59, 9.3, 39.32], [4.63, 2.78, 39.28], [2.28, 4.58, 38.74], [4.66, 6.33, 38.16], [1.54, 3.34, 37.76], [3.12, 5.67, 37.73], [2.24, 9.17, 37.63], [4.64, 2.65, 37.55], [5.75, 5.32, 37.25], [7.41, 5.7, 36.99], [3.5, 8.6, 36.59], [5.06, 3.93, 36.44], [2.73, 5.7, 36.05], [1.07, 5.32, 35.78], [3.13, 7.33, 35.47], [3.82, 4.51, 35.37], [4.68, 1.01, 35.31], [6.24, 3.33, 35.29], [6.22, 1.65, 34.87], [7.0, 4.52, 34.3], [3.1, 7.48, 33.74], [4.2, 4.63, 33.67], [5.77, 5.32, 33.35], [3.02, 5.81, 33.18], [0.28, 6.1, 33.18], [1.73, 8.44, 33.27], [1.48, 3.46, 33.24], [4.12, 3.12, 32.76], [6.24, 6.49, 32.14], [1.56, 5.08, 32.65], [5.37, 2.18, 31.99], [7.8, 4.02, 31.54], [4.67, 0.97, 31.06], [6.44, 3.09, 30.95], [5.25, 6.77, 30.81], [1.52, 4.99, 30.86], [2.68, 7.75, 30.77], [4.27, 8.04, 31.18], [1.58, 6.61, 30.14], [6.17, 13.66, 49.21], [5.84, 10.31, 48.62], [4.2, 10.2, 49.12], [6.16, 12.07, 48.77], [6.72, 9.02, 48.96], [8.02, 5.33, 48.76], [9.15, 8.06, 48.37], [9.26, 6.44, 48.15], [0.73, 9.26, 47.62], [6.15, 12.18, 46.95], [7.7, 8.78, 47.65], [8.76, 10.1, 46.95], [5.92, 10.52, 46.81], [0.19, 6.08, 46.49], [1.76, 8.51, 46.46], [4.51, 8.13, 46.47], [7.26, 7.63, 46.36], [8.82, 11.59, 46.04], [4.64, 9.79, 45.96], [8.5, 6.88, 45.41], [1.51, 8.68, 44.79], [7.79, 5.68, 44.39], [9.33, 8.01, 44.41], [8.48, 11.51, 44.31], [4.64, 9.67, 44.23], [5.75, 12.34, 43.94], [7.41, 12.72, 43.67], [0.38, 10.94, 43.27], [5.06, 10.94, 43.12], [8.97, 8.04, 42.73], [7.31, 7.66, 42.46], [9.31, 9.67, 42.17], [0.68, 6.84, 42.09], [4.68, 8.01, 41.98], [6.22, 10.36, 41.95], [6.22, 8.67, 41.56], [6.96, 11.6, 40.97], [9.31, 9.8, 40.43], [4.15, 11.64, 40.4], [5.68, 12.44, 40.15], [9.2, 8.13, 39.89], [6.46, 8.46, 39.85], [8.02, 10.8, 39.86], [7.64, 5.8, 39.83], [4.12, 10.1, 39.57], [5.71, 13.98, 39.32], [7.75, 7.46, 39.28], [5.4, 9.26, 38.74], [7.78, 11.01, 38.16], [4.66, 8.02, 37.76], [6.24, 10.35, 37.73], [5.36, 13.85, 37.63], [7.76, 7.33, 37.55], [8.87, 10.0, 37.25], [1.17, 10.38, 36.99], [6.62, 13.28, 36.59], [8.18, 8.6, 36.44], [5.85, 10.38, 36.05], [4.19, 10.0, 35.78], [6.21, 12.01, 35.5], [6.91, 9.16, 35.37], [7.8, 5.66, 35.29], [9.33, 8.03, 35.28], [9.34, 6.33, 34.87], [0.68, 9.28, 34.3], [6.22, 12.16, 33.78], [7.26, 9.28, 33.66], [8.77, 10.12, 33.4], [6.09, 10.51, 33.21], [3.29, 10.86, 33.24], [4.91, 13.13, 33.25], [4.41, 8.26, 32.93], [7.32, 7.79, 32.72], [8.78, 11.66, 32.5], [4.6, 9.95, 32.66], [8.64, 6.89, 32.0], [1.52, 8.71, 31.59], [7.62, 5.68, 31.31], [0.27, 7.68, 30.84], [8.38, 11.65, 30.84], [4.56, 9.81, 30.86], [5.55, 12.51, 30.46], [7.26, 12.71, 30.17], [4.22, 11.39, 30.13], [9.29, 4.3, 49.21], [8.96, 0.95, 48.62], [7.31, 0.84, 49.12], [9.28, 2.72, 48.77], [0.48, 13.7, 48.96], [1.78, 10.0, 48.76], [2.91, 12.74, 48.37], [3.02, 11.12, 48.15], [3.85, 13.94, 47.62], [9.27, 2.82, 46.95], [1.46, 13.46, 47.65], [2.52, 0.74, 46.95], [9.04, 1.16, 46.81], [3.31, 10.76, 46.49], [4.88, 13.19, 46.46], [7.63, 12.81, 46.47], [1.02, 12.31, 46.36], [2.58, 2.23, 46.04], [7.76, 0.43, 45.96], [2.26, 11.56, 45.41], [4.63, 13.36, 44.79], [1.55, 10.36, 44.39], [3.09, 12.69, 44.41], [2.24, 2.15, 44.31], [7.76, 0.31, 44.23], [8.87, 2.98, 43.94], [1.17, 3.36, 43.67], [3.5, 1.59, 43.27], [8.18, 1.59, 43.12], [2.73, 12.72, 42.73], [1.07, 12.34, 42.46], [3.07, 0.31, 42.17], [3.8, 11.51, 42.09], [7.8, 12.69, 41.98], [9.34, 1.0, 41.95], [9.34, 13.35, 41.56], [0.72, 2.24, 40.97], [3.07, 0.44, 40.43], [7.27, 2.28, 40.4], [8.8, 3.08, 40.15], [2.96, 12.81, 39.89], [0.22, 13.14, 39.85], [1.78, 1.44, 39.86], [1.4, 10.47, 39.83], [7.24, 0.74, 39.57], [8.83, 4.62, 39.32], [1.51, 12.14, 39.28], [8.52, 13.93, 38.74], [1.54, 1.65, 38.16], [7.78, 12.7, 37.76], [0.0, 0.99, 37.73], [8.48, 4.49, 37.63], [1.52, 12.01, 37.55], [2.63, 0.64, 37.25], [4.29, 1.02, 36.99], [0.38, 3.92, 36.59], [1.94, 13.28, 36.44], [8.97, 1.03, 36.05], [7.31, 0.64, 35.78], [9.34, 2.63, 35.49], [0.67, 13.84, 35.4], [1.53, 10.38, 35.31], [3.11, 12.71, 35.31], [3.08, 11.02, 34.92], [3.84, 13.93, 34.32], [0.02, 2.76, 33.77], [1.03, 13.98, 33.73], [2.57, 0.71, 33.46], [9.22, 1.11, 33.16], [6.45, 1.45, 33.17], [8.09, 3.73, 33.21], [7.65, 12.85, 33.15], [0.95, 12.53, 32.75], [2.6, 2.26, 32.59], [7.73, 0.45, 32.59], [2.19, 11.5, 32.09], [4.58, 13.44, 31.59], [1.44, 10.31, 31.18], [3.18, 12.49, 31.08], [1.98, 1.99, 31.05], [7.76, 0.39, 30.76], [8.85, 3.2, 30.39], [1.26, 3.27, 30.3], [7.56, 2.02, 30.04]], "relaxed_positions_A": [[0.0, 14.04, 6.79], [2.34, 2.34, 7.03], [2.34, 4.68, 9.31], [4.68, 2.34, 9.32], [4.68, 4.68, 9.26], [2.34, 2.34, 11.58], [4.68, 4.68, 12.0], [2.34, 2.34, 14.76], [4.68, 4.68, 15.18], [4.68, 2.34, 17.44], [2.34, 4.68, 17.44], [2.34, 2.34, 17.44], [4.68, 4.68, 19.71], [2.34, 2.34, 20.13], [0.0, 0.0, 22.88], [2.34, 2.34, 23.31], [2.33, 0.01, 25.6], [9.36, 2.27, 25.5], [0.04, 14.01, 25.21], [2.17, 2.5, 27.9], [5.42, 5.01, 29.37], [0.0, 4.68, 6.79], [2.34, 7.02, 7.03], [2.34, 9.35, 9.31], [4.68, 7.02, 9.32], [4.68, 9.36, 9.26], [2.34, 7.02, 11.58], [4.68, 9.36, 12.0], [2.34, 7.02, 14.76], [4.68, 9.36, 15.18], [4.68, 7.02, 17.44], [2.34, 9.36, 17.44], [2.34, 7.02, 17.44], [4.68, 9.36, 19.71], [2.34, 7.02, 20.13], [0.0, 4.68, 22.88], [2.34, 7.02, 23.31], [2.34, 4.65, 25.5], [9.34, 7.07, 25.5], [9.3, 4.65, 25.54], [2.28, 6.84, 27.72], [4.82, 9.12, 28.09], [0.0, 9.36, 6.79], [2.34, 11.7, 7.03], [2.34, 14.03, 9.31], [4.68, 11.7, 9.32], [4.68, 14.04, 9.26], [2.34, 11.7, 11.58], [4.68, 14.04, 12.0], [2.34, 11.7, 14.76], [4.68, 14.04, 15.18], [4.68, 11.7, 17.44], [2.34, 14.04, 17.44], [2.34, 11.7, 17.44], [4.68, 14.04, 19.71], [2.34, 11.7, 20.13], [0.0, 9.36, 22.88], [2.34, 11.7, 23.31], [2.32, 9.37, 25.6], [0.02, 11.72, 25.52], [0.04, 9.4, 25.24], [2.66, 11.65, 28.01], [4.6, 0.41, 28.79], [4.68, 14.04, 6.79], [7.02, 2.34, 7.03], [7.02, 4.68, 9.31], [0.0, 2.34, 9.32], [9.36, 4.68, 9.26], [7.02, 2.34, 11.58], [9.36, 4.68, 12.0], [7.02, 2.34, 14.76], [9.36, 4.68, 15.18], [9.36, 2.34, 17.44], [7.02, 4.68, 17.44], [7.02, 2.34, 17.44], [9.36, 4.68, 19.71], [7.02, 2.34, 20.13], [4.68, 0.0, 22.88], [7.02, 2.34, 23.31], [7.04, 14.04, 25.48], [4.64, 2.37, 25.51], [4.64, 0.04, 25.32], [6.95, 2.29, 27.65], [9.16, 4.69, 27.95], [4.68, 4.68, 6.79], [7.02, 7.02, 7.03], [7.02, 9.35, 9.31], [0.0, 7.02, 9.32], [9.36, 9.36, 9.26], [7.02, 7.02, 11.58], [9.36, 9.36, 12.0], [7.02, 7.02, 14.76], [9.36, 9.36, 15.18], [9.36, 7.02, 17.44], [7.02, 9.36, 17.44], [7.02, 7.02, 17.44], [9.36, 9.36, 19.71], [7.02, 7.02, 20.13], [4.68, 4.68, 22.88], [7.02, 7.02, 23.31], [6.96, 4.71, 25.46], [4.72, 6.94, 25.54], [4.66, 4.66, 25.2], [7.12, 7.05, 27.71], [9.18, 9.98, 29.48], [4.68, 9.36, 6.79], [7.02, 11.7, 7.03], [7.02, 14.03, 9.31], [0.0, 11.7, 9.32], [9.36, 14.04, 9.26], [7.02, 11.7, 11.58], [9.36, 14.04, 12.0], [7.02, 11.7, 14.76], [9.36, 14.04, 15.18], [9.36, 11.7, 17.44], [7.02, 14.04, 17.44], [7.02, 11.7, 17.44], [9.36, 14.04, 19.71], [7.02, 11.7, 20.13], [4.68, 9.36, 22.88], [7.02, 11.7, 23.31], [7.11, 9.36, 25.57], [4.71, 11.75, 25.57], [4.7, 9.32, 25.73], [7.13, 11.85, 27.73], [1.16, 13.93, 30.41], [3.05, 8.97, 49.24], [2.71, 5.62, 48.65], [1.07, 5.52, 49.15], [3.03, 7.39, 48.8], [3.6, 4.34, 48.99], [4.89, 0.64, 48.78], [6.02, 3.38, 48.4], [6.13, 1.75, 48.18], [6.96, 4.57, 47.65], [3.02, 7.5, 46.98], [4.57, 4.1, 47.67], [5.64, 5.42, 46.97], [2.79, 5.84, 46.83], [6.42, 1.4, 46.51], [8.0, 3.83, 46.48], [1.39, 3.45, 46.49], [4.13, 2.95, 46.38], [5.69, 6.91, 46.07], [1.51, 5.11, 45.98], [5.37, 2.2, 45.43], [7.74, 4.0, 44.81], [4.66, 1.0, 44.41], [6.2, 3.33, 44.43], [5.35, 6.83, 44.34], [1.51, 4.99, 44.26], [2.62, 7.66, 43.96], [4.29, 8.04, 43.7], [6.61, 6.26, 43.3], [1.93, 6.26, 43.15], [5.85, 3.36, 42.76], [4.19, 2.98, 42.48], [6.19, 4.99, 42.19], [6.91, 2.15, 42.11], [1.55, 3.33, 42.01], [3.09, 5.68, 41.98], [3.09, 3.98, 41.58], [3.83, 6.91, 41.0], [6.18, 5.12, 40.46], [1.03, 6.96, 40.42], [2.55, 7.76, 40.17], [6.08, 3.45, 39.91], [3.33, 3.78, 39.88], [4.89, 6.12, 39.89], [4.52, 1.11, 39.85], [0.99, 5.42, 39.59], [2.59, 9.3, 39.34], [4.62, 2.78, 39.31], [2.27, 4.57, 38.77], [4.65, 6.33, 38.18], [1.54, 3.34, 37.79], [3.11, 5.67, 37.76], [2.23, 9.17, 37.65], [4.63, 2.65, 37.57], [5.74, 5.32, 37.28], [7.41, 5.7, 37.01], [3.49, 8.6, 36.62], [5.05, 3.92, 36.46], [2.73, 5.7, 36.07], [1.07, 5.32, 35.8], [3.12, 7.33, 35.49], [3.82, 4.52, 35.39], [4.67, 1.0, 35.33], [6.23, 3.32, 35.31], [6.21, 1.64, 34.89], [7.0, 4.52, 34.32], [3.09, 7.47, 33.76], [4.19, 4.63, 33.69], [5.76, 5.31, 33.37], [3.01, 5.81, 33.19], [0.27, 6.1, 33.21], [1.73, 8.43, 33.28], [1.47, 3.46, 33.25], [4.12, 3.11, 32.79], [6.24, 6.48, 32.15], [1.55, 5.08, 32.66], [5.37, 2.18, 32.0], [7.8, 4.02, 31.56], [4.67, 0.97, 31.07], [6.44, 3.09, 30.96], [5.23, 6.75, 30.83], [1.51, 4.99, 30.86], [2.69, 7.76, 30.78], [4.27, 8.03, 31.19], [1.59, 6.61, 30.14], [6.16, 13.65, 49.24], [5.83, 10.3, 48.65], [4.19, 10.2, 49.15], [6.15, 12.07, 48.8], [6.72, 9.01, 48.99], [8.01, 5.32, 48.78], [9.14, 8.06, 48.4], [9.25, 6.43, 48.18], [0.72, 9.25, 47.65], [6.14, 12.18, 46.98], [7.69, 8.78, 47.67], [8.75, 10.1, 46.97], [5.91, 10.52, 46.83], [0.18, 6.07, 46.51], [1.76, 8.5, 46.48], [4.51, 8.13, 46.49], [7.25, 7.63, 46.38], [8.81, 11.58, 46.07], [4.63, 9.79, 45.98], [8.49, 6.88, 45.43], [1.5, 8.68, 44.81], [7.78, 5.67, 44.41], [9.32, 8.01, 44.43], [8.47, 11.51, 44.34], [4.63, 9.67, 44.26], [5.74, 12.34, 43.96], [7.41, 12.72, 43.7], [0.38, 10.94, 43.3], [5.05, 10.94, 43.15], [8.97, 8.04, 42.76], [7.31, 7.66, 42.48], [9.3, 9.67, 42.19], [0.67, 6.83, 42.11], [4.67, 8.01, 42.01], [6.21, 10.36, 41.98], [6.21, 8.66, 41.58], [6.95, 11.59, 41.0], [9.3, 9.8, 40.46], [4.15, 11.64, 40.42], [5.67, 12.44, 40.17], [9.2, 8.13, 39.91], [6.45, 8.46, 39.88], [8.01, 10.8, 39.89], [7.64, 5.79, 39.85], [4.11, 10.1, 39.59], [5.71, 13.98, 39.34], [7.74, 7.46, 39.31], [5.39, 9.25, 38.77], [7.77, 11.0, 38.18], [4.65, 8.02, 37.79], [6.23, 10.35, 37.76], [5.35, 13.85, 37.65], [7.75, 7.33, 37.57], [8.86, 10.0, 37.28], [1.17, 10.38, 37.01], [6.61, 13.28, 36.62], [8.17, 8.6, 36.46], [5.85, 10.38, 36.07], [4.19, 10.0, 35.8], [6.2, 12.0, 35.52], [6.91, 9.17, 35.4], [7.8, 5.66, 35.32], [9.32, 8.02, 35.3], [9.33, 6.33, 34.89], [0.67, 9.28, 34.32], [6.22, 12.16, 33.8], [7.26, 9.27, 33.68], [8.77, 10.12, 33.43], [6.09, 10.51, 33.24], [3.29, 10.86, 33.26], [4.9, 13.13, 33.27], [4.4, 8.26, 32.94], [7.32, 7.78, 32.74], [8.78, 11.65, 32.51], [4.6, 9.95, 32.68], [8.64, 6.89, 32.01], [1.52, 8.71, 31.6], [7.62, 5.68, 31.34], [0.27, 7.68, 30.85], [8.37, 11.64, 30.86], [4.55, 9.81, 30.89], [5.55, 12.5, 30.49], [7.26, 12.69, 30.17], [4.22, 11.39, 30.14], [9.28, 4.29, 49.24], [8.95, 0.95, 48.65], [7.31, 0.84, 49.15], [9.27, 2.71, 48.8], [0.48, 13.69, 48.99], [1.78, 10.0, 48.78], [2.9, 12.74, 48.4], [3.01, 11.11, 48.18], [3.84, 13.93, 47.65], [9.26, 2.82, 46.98], [1.45, 13.46, 47.67], [2.52, 0.74, 46.97], [9.03, 1.16, 46.83], [3.3, 10.75, 46.51], [4.88, 13.18, 46.48], [7.63, 12.8, 46.49], [1.01, 12.31, 46.38], [2.58, 2.23, 46.07], [7.75, 0.43, 45.98], [2.25, 11.56, 45.43], [4.62, 13.36, 44.81], [1.54, 10.35, 44.41], [3.08, 12.69, 44.43], [2.23, 2.15, 44.34], [7.75, 0.31, 44.26], [8.86, 2.98, 43.96], [1.17, 3.36, 43.7], [3.49, 1.58, 43.3], [8.17, 1.58, 43.15], [2.73, 12.72, 42.76], [1.07, 12.34, 42.48], [3.07, 0.31, 42.19], [3.79, 11.51, 42.11], [7.79, 12.69, 42.01], [9.33, 1.0, 41.98], [9.33, 13.34, 41.58], [0.71, 2.23, 41.0], [3.06, 0.44, 40.46], [7.27, 2.28, 40.42], [8.79, 3.08, 40.17], [2.96, 12.81, 39.91], [0.22, 13.14, 39.88], [1.77, 1.44, 39.89], [1.4, 10.47, 39.85], [7.23, 0.74, 39.59], [8.83, 4.62, 39.34], [1.5, 12.13, 39.31], [8.51, 13.93, 38.77], [1.53, 1.65, 38.18], [7.77, 12.7, 37.79], [-0.01, 0.99, 37.76], [8.47, 4.49, 37.65], [1.51, 12.01, 37.57], [2.62, 0.64, 37.28], [4.29, 1.02, 37.01], [0.38, 3.92, 36.62], [1.93, 13.28, 36.46], [8.97, 1.02, 36.07], [7.31, 0.64, 35.8], [9.33, 2.63, 35.52], [0.67, 13.84, 35.42], [1.52, 10.37, 35.33], [3.1, 12.7, 35.33], [3.07, 11.02, 34.94], [3.83, 13.93, 34.34], [0.01, 2.75, 33.79], [1.02, 13.98, 33.74], [2.57, 0.71, 33.48], [9.21, 1.11, 33.19], [6.45, 1.44, 33.19], [8.08, 3.72, 33.23], [7.64, 12.84, 33.16], [0.94, 12.52, 32.77], [2.59, 2.25, 32.6], [7.72, 0.44, 32.6], [2.18, 11.5, 32.1], [4.58, 13.44, 31.61], [1.43, 10.31, 31.19], [3.17, 12.49, 31.09], [1.97, 1.98, 31.06], [7.75, 0.39, 30.77], [8.85, 3.19, 30.4], [1.26, 3.27, 30.29], [7.56, 2.02, 30.04]], "largest_force_eV_per_A": 0.055}, "notes_on_the_results": {"warnings": ["Alone, the slab of Si₃N₄ has states deep in its gap, as a face that isn't fully reconstructed does. Its bare levels, the dipole and the work may therefore be far from a real surface's, and so may the line-up where the crystals hardly bond.", "The joined cell has rearranged, moving an atom of Ca in Ca₄Sb₂O by 2.4 Å, and another search could end elsewhere.", "The crystals have begun to react or mix, and the values include that. These atoms have lost at least half of their shortest bonds to their own crystal, and are bonded to the other: 3 Ca of Ca₄Sb₂O (from O to N)."]}, "run_times": ["structure search with the learned potential PET-MAD and D3 (378 atoms): 2,211 s on 16 vCPUs (AMD EPYC).", "r²SCAN+rVV10 potentials and edges of a bulk crystal in our DFT code, 2 runs (7 to 28 atoms): 8 to 9 s each on 16 vCPUs (AMD EPYC).", "HSE06 band edges of a bulk crystal in our DFT code, 2 runs (7 to 28 atoms): 9 to 12 s each on 16 vCPUs (AMD EPYC).", "r²SCAN+rVV10 relaxation of a slab in our DFT code, 5 runs (126 to 378 atoms): 42 to 4,059 s each on 16 vCPUs (AMD EPYC).", "r²SCAN+rVV10 single point of a slab in our DFT code, 5 runs (126 to 378 atoms): 28 to 686 s each on 16 vCPUs (AMD EPYC)."]}